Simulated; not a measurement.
{"formula": "HfZr3Mo8", "space_group": "R3m", "property": "Bader charges", "method": {"name": "r²SCAN, with Bader's analysis of the density", "program": "our DFT code", "known_error": "In our tests on over 100 crystals, our DFT code's and VASP's mean charges of an element differed by 0.01 e in the median, and by about 0.3 e at most, in perchlorates, where our DFT code's match a calculation with all the electrons."}, "notes": ["A Bader charge is not an oxidation state: in a salt it's usually smaller, and in an alloy it also counts how the atoms share the space.", "Our own script averages the atoms' charges, and gives any maximum of the density on a bond between two like atoms of a non-metal or metalloid to those atoms.", "Electrons between the atoms, as in an electride, count as an atom's unless the density has a maximum there.", "The values leave out spin–orbit coupling."], "structure": {"cell": {"a": 5.362, "c": 26.289}, "sites": [["Hf", "3a", 0, 0, 0], ["Zr", "3a", 0, 0, 0.1247], ["Zr", "3a", 0, 0, 0.4999], ["Zr", "3a", 0, 0, 0.6252], ["Mo", "3a", 0, 0, 0.3124], ["Mo", "3a", 0, 0, 0.8125], ["Mo", "9b", 0.1665, 0.8335, 0.8961], ["Mo", "9b", 0.1668, 0.8332, 0.3955]], "relaxed_in": "r²SCAN", "starting_structure": "a guess, made by putting other elements into another crystal's structure, and relaxing or resizing it with learned potentials"}, "values": {"mean_charges_e": {"Hf": 1.39, "Zr": 1.43, "Mo": -0.71}, "mean_basin_volumes_Å3": {"Hf": 15.2, "Zr": 14.8, "Mo": 19.8}}, "ground_state": {"method": "r²SCAN", "program": "our DFT code", "energy_above_hull_meV_per_atom": 0, "magnetic_order": "none"}, "run_times": {"this_property": ["Our DFT code, r²SCAN single point with Bader charges (12 atoms, 500 k-points): 75 s on 4 vCPUs (AMD EPYC)."]}}